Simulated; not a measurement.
{"reaction": "SiH3N(CH3)2 + Zn(C2H5)2 → SiH2(CH2CH3)(N(CH3)2) + ZnH(C2H5)", "what": "Exchange of ligands in the gas: H on Si changes places with C2H5 on the Zn of Zn(C2H5)2.", "about": "One reaction of two uncharged molecules in the gas. The first is a precursor for atomic layer or chemical vapour deposition, a fragment of one or the product of its earlier exchanges, and the other a co-reactant, etchant, by-product or radical that it may meet. Such reactions run where doses overlap, and are only analogues of those on a surface. The reaction was listed by rule, so the same pair may react faster in another way, and its molecules may never have been made. Each is taken as a monomer, though some, such as BH3 and many of Al's, dimerise. Formulas show which atoms are joined, and no multiple bonds.", "method": {"program": "PySCF 2.15.1, in Gaussian basis sets with density fitting. Elements beyond Kr have scalar-relativistic core potentials, and lighter ones no relativity.", "search": "The learned potential OrbMol-v2 searched each molecule's shapes, conformers and spins. It sought the path from random guesses with the bonds half made, and by drawing the free molecules together, and followed each saddle down on both sides. Isomers of one complex are taken to interconvert freely.", "structures": "The lowest few forms of each molecule and the lowest path's saddles were relaxed in ωB97X-D3(BJ), in def2-TZVP with def2-SVP on C and H. So were that path's intermediates, and the reactants' complex and the deepest one where the potential binds them by over 34 kJ/mol, in one whole spin. That functional also gave the harmonic vibrations (by finite differences), the dipoles, the Mayer bond orders and the Hirshfeld charges, whose free atoms are spherical, spin-restricted Hartree–Fock ones.", "energies": "Single points on those structures in def2-TZVPD, with no counterpoise correction. ωB97M-V is the main method, and each molecule has the spin that is lowest in it. Open shells are unrestricted, and so is a singlet saddle, pair's complex or molecule with a partly filled d shell, where ωB97X-D3(BJ) finds that lower. Those states were tested for stability only in that functional, from which the others start. The d⁰ molecules of Cr, Ru and Os were tested too, unless a doubt says otherwise, but are taken as open shells only where all four functionals prefer that by 8 kJ/mol or more, since exact exchange favours it. Other singlet molecules are restricted and untested. r²SCAN has no exact exchange, and usually puts barriers too low. Spin–orbit coupling is left out, but for the levels of free O, OH and halogen atoms, which are from separate first-order PBE0 runs in our DFT code.", "CCSD(T)": "On restricted Hartree–Fock orbitals with a frozen core, in def2-TZVPP, plus MP2's change on going to def2-QZVPP. It isn't extrapolated to a complete basis. Transition metals' outer s and p shells, and the d shells of Ga to Br and In to I, are correlated in these valence bases with no counterpoise correction, which overbinds their saddles and complexes (by up to 26 kJ/mol, or 39%, in a few tests in MP2).", "thermal_terms": "Ideal gases at 1 bar, of rigid rotors with unscaled harmonic vibrations, each in one conformer. The entropy of modes under about 100 cm⁻¹ is damped by Grimme's formula. All the methods share these terms.", "rates": "Transition-state theory from the free reactants over each saddle, with Eckart's tunnelling. That is in series with their meeting, as hard spheres 5 Å across, and with the products' parting, by detailed balance with such a meeting (or for a single product, with its falling apart at kT/h). They're forward rates, in the limit of high pressure, with any complex in a steady state. An error of 10 kJ/mol changes one eightfold at 300 °C. The shared entropies' error can be tenfold too, and isn't in the spread."}, "known_errors": ["Against measurements on small molecules, ωB97M-V missed three of our five marks. Its reaction enthalpies are off by 7 kJ/mol on average (8%) in 27 cases with no transition metal, which passed, and by 20 (24%) in 14 with one, which missed. Its 16 rates of abstraction are off threefold on average, which passed. Its 12 other rates are off twentyfold, and their changes between like cases by 106%, which missed. The worst are its only two of transition metals: Ti(NMe2)4 with NH3 is ten million times too slow, for no known reason, and Fe(CO)4 with H2, which changes spin, 20,000 times too fast. Its 20 activation energies are off by 7 kJ/mol (42%), which missed. In that order CCSD(T), which lacks that Ti case, is off by 6%, 16%, elevenfold, eightfold and 21%. Four more cases have no calculated rate. Nearly all the rates are of silanes and germanes, and none is of Mo, W, Ru, Rh or Ir, nor of an exchange between centres, a silylation, an addition to an oxo or a transfer of O.", "In 47 random cases with a rate, most of them small, a separate search from other random starts gave one over ten times higher in 1 (2%), by 300,000 times, and over ten times lower in 2.", "DFT refines only the potential's lowest saddle for a stage, unless that fails. "], "molecules": {"SiH3N(CH3)2": {"spin": "singlet", "reacting_bonds": ["Si–H 1.49 Å, order 0.95"], "charges_e": ["Si +0.34"], "dipole_D": 1.06, "symmetry_number": 1}, "Zn(C2H5)2": {"spin": "singlet", "reacting_bonds": ["Zn–C 1.96 Å, order 0.97"], "charges_e": ["Zn +0.48"], "dipole_D": 0.13, "symmetry_number": 2}, "SiH2(CH2CH3)(N(CH3)2)": {"spin": "singlet", "reacting_bonds": ["Si–C 1.87 Å, order 1.07"], "charges_e": ["Si +0.35"], "dipole_D": 0.84, "symmetry_number": 1}, "ZnH(C2H5)": {"spin": "singlet", "reacting_bonds": ["Zn–H 1.54 Å, order 0.94"], "charges_e": ["Zn +0.41"], "dipole_D": 0.54, "symmetry_number": 1}}, "reaction_enthalpy_at_298_K_kJ_mol": {"ωB97M-V": -33.2, "PW6B95-D3(BJ)": -28.9, "PBE0-D3(BJ)": -30.4, "r²SCAN-D4": -29.7, "CCSD(T)": -20.2, "range": "13.0 kJ/mol, 46% of their mean size", "signs": "agree"}, "of_which_zero_point_kJ_mol": -0.6, "reaction_entropy_at_298_K_J_mol_K": -12.1, "ωB97M-V_reaction_free_energy_at_1_bar_kJ_mol": {"100 °C": -28.9, "200 °C": -28.2, "300 °C": -27.5, "400 °C": -26.9}, "paths": [{"whole_spin": "singlet", "tries": 208, "path": "The lowest found. A lower one may exist.", "stages": [{"saddle_between": "the reactants' complex and the products' complex, by descents in DFT", "imaginary_mode_cm-1": "391i", "enthalpy_over_the_free_reactants_at_298_K_kJ_mol": {"ωB97M-V": 82.7, "PW6B95-D3(BJ)": 76.8, "PBE0-D3(BJ)": 74.4, "r²SCAN-D4": 74.1, "range": "8.6 kJ/mol, 11% of their mean size", "signs": "agree"}, "of_which_zero_point_kJ_mol": 5.1, "entropy_at_298_K_J_mol_K": -206.4, "parting": ["Si–H 1.58 Å, order 0.70", "Zn–C 2.21 Å, order 0.42"], "forming": ["Si–C 2.20 Å, order 0.61", "Zn–H 2.06 Å, order 0.21"], "other_bonds_between_the_two": ["N–Zn 2.10 Å, order 0.37", "Si–Zn 2.46 Å, order 0.27"], "charge_on_the_first_reactants_atoms_e": -0.08, "structure_Å": "C 0.00 0.00 0.00; H 0.42 -0.26 0.99; H -0.84 0.69 0.15; H -0.39 -0.92 -0.47; N 1.02 0.63 -0.83; C 2.18 -0.24 -1.04; H 1.89 -1.20 -1.52; H 2.91 0.26 -1.69; H 2.67 -0.47 -0.08; Si 0.46 1.53 -2.29; H -1.01 1.27 -2.48; H 0.92 0.71 -3.48; H 1.76 2.43 -2.39; Zn 1.51 2.61 -0.35; C 2.76 3.38 0.96; H 2.19 3.98 1.69; H 3.43 4.09 0.45; C 3.59 2.32 1.70; H 2.95 1.60 2.25; H 4.21 1.73 1.01; H 4.28 2.76 2.44; C -0.34 3.33 -1.31; H -0.52 3.62 -2.37; H 0.18 4.25 -0.96; C -1.67 3.19 -0.57; H -2.22 2.30 -0.93; H -2.34 4.05 -0.71; H -1.52 3.07 0.51"}], "lowest_complexes_found": [{"what": "the products' complex", "enthalpy_over_the_free_reactants_at_298_K_kJ_mol": {"ωB97M-V": -73.9, "PW6B95-D3(BJ)": -65.2, "PBE0-D3(BJ)": -68.3, "r²SCAN-D4": -71.9, "range": "8.7 kJ/mol, 12% of their mean size", "signs": "agree"}, "entropy_at_298_K_J_mol_K": -197.1, "parting": ["Si–H 3.30 Å, order 0.00", "Zn–C 3.78 Å, order 0.00"], "forming": ["Si–C 1.87 Å, order 1.09", "Zn–H 1.57 Å, order 0.97"], "other_bonds_between_the_two": ["N–Zn 2.29 Å, order 0.19"], "charge_on_the_first_reactants_atoms_e": -0.01}, {"what": "the reactants' complex", "enthalpy_over_the_free_reactants_at_298_K_kJ_mol": {"ωB97M-V": -31.6, "PW6B95-D3(BJ)": -25.3, "PBE0-D3(BJ)": -27.7, "r²SCAN-D4": -31.7, "range": "6.4 kJ/mol, 22% of their mean size", "signs": "agree"}, "entropy_at_298_K_J_mol_K": -176.1, "parting": ["Si–H 1.48 Å, order 0.95", "Zn–C 1.98 Å, order 0.96"], "forming": ["Si–C 3.44 Å, order 0.03", "Zn–H 3.29 Å, order 0.00"], "other_bonds_between_the_two": ["N–Zn 2.34 Å, order 0.16"], "charge_on_the_first_reactants_atoms_e": 0.13}]}], "rates": {"°C": [100, 200, 300, 400], "log10_rate_constant_cm3_per_molecule_and_s": {"ωB97M-V": [-28.8, -26.2, -24.4, -23.2], "PW6B95-D3(BJ)": [-27.9, -25.5, -23.9, -22.8], "PBE0-D3(BJ)": [-27.6, -25.3, -23.7, -22.6], "r²SCAN-D4": [-27.6, -25.2, -23.7, -22.6], "range": [1.2, 1.0, 0.7, 0.6]}, "ωB97M-V_log10_chance_per_collision": [-19.3, -16.7, -15.1, -13.9], "ωB97M-V_limited_at_300_°C_by": "a saddle", "ωB97M-V_tunnelling_factor_at_the_highest_saddle": [1.1, 1.1, 1.0, 1.0]}, "run_times": ["search over shapes, conformers and spins, with the learned potential OrbMol-v2, 4 runs (9 to 19 atoms): 17 to 46 s each on 4 vCPUs (AMD EPYC).", "ωB97X-D3(BJ) relaxations and vibrations, and single points in four functionals, in PySCF, 2 runs (9 to 13 atoms): 127 to 245 s each on 4 vCPUs (AMD EPYC).", "ωB97X-D3(BJ) relaxations and vibrations, and single points in four functionals, in PySCF, 2 runs (15 to 19 atoms): 303 to 581 s each on 8 vCPUs (AMD EPYC).", "search for a reaction's path, with the learned potential OrbMol-v2, 2 runs (28 atoms): 1,260 to 1,391 s each on 16 vCPUs (AMD EPYC).", "ωB97X-D3(BJ) saddle search and vibrations, and single points in four functionals, in PySCF (28 atoms): 5,778 s on 8 vCPUs (AMD EPYC).", "ωB97X-D3(BJ) relaxation of a complex, its vibrations, and single points in four functionals, in PySCF, 2 runs (28 atoms): 3,228 to 3,477 s each on 8 vCPUs (AMD EPYC).", "CCSD(T) in a triple-zeta basis, and MP2 in that and a quadruple-zeta one, in PySCF, 2 runs (9 to 13 atoms): 245 to 349 s each on 8 vCPUs (AMD EPYC).", "CCSD(T) in a triple-zeta basis, and MP2 in that and a quadruple-zeta one, in PySCF, 2 runs (15 to 19 atoms): 1,568 to 1,833 s each on 16 vCPUs (AMD EPYC)."]}